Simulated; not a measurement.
{"reaction": "OsO4 + CO → OsO3 + CO2", "what": "Abstraction in the gas: CO takes O from Os.", "about": "One reaction of two uncharged molecules in the gas. The first is a precursor for atomic layer or chemical vapour deposition, a fragment of one or the product of its earlier exchanges, and the other a co-reactant, etchant, by-product or radical that it may meet. Such reactions run where doses overlap, and are only analogues of those on a surface. The reaction was listed by rule, so the same pair may react faster in another way, and its molecules may never have been made. Each is taken as a monomer, though some, such as BH3 and many of Al's, dimerise. Formulas show which atoms are joined, and no multiple bonds.", "method": {"program": "PySCF 2.15.1, in Gaussian basis sets with density fitting. Elements beyond Kr have scalar-relativistic core potentials, and lighter ones no relativity.", "search": "The learned potential OrbMol-v2 searched each molecule's shapes, conformers and spins. It sought the path from random guesses with the bonds half made, and by drawing the free molecules together, and followed each saddle down on both sides. Isomers of one complex are taken to interconvert freely.", "structures": "The lowest few forms of each molecule and the lowest path's saddles were relaxed in ωB97X-D3(BJ), in def2-TZVP with def2-SVP on C and H. So were that path's intermediates, and the reactants' complex and the deepest one where the potential binds them by over 34 kJ/mol, in one whole spin. That functional also gave the harmonic vibrations (by finite differences), the dipoles, the Mayer bond orders and the Hirshfeld charges, whose free atoms are spherical, spin-restricted Hartree–Fock ones.", "energies": "Single points on those structures in def2-TZVPD, with no counterpoise correction. ωB97M-V is the main method, and each molecule has the spin that is lowest in it. Open shells are unrestricted, and so is a singlet saddle, pair's complex or molecule with a partly filled d shell, where ωB97X-D3(BJ) finds that lower. Those states were tested for stability only in that functional, from which the others start. The d⁰ molecules of Cr, Ru and Os were tested too, unless a doubt says otherwise, but are taken as open shells only where all four functionals prefer that by 8 kJ/mol or more, since exact exchange favours it. Other singlet molecules are restricted and untested. r²SCAN has no exact exchange, and usually puts barriers too low. Spin–orbit coupling is left out, but for the levels of free O, OH and halogen atoms, which are from separate first-order PBE0 runs in our DFT code.", "CCSD(T)": "On restricted Hartree–Fock orbitals with a frozen core, in def2-TZVPP, plus MP2's change on going to def2-QZVPP. It isn't extrapolated to a complete basis. Transition metals' outer s and p shells, and the d shells of Ga to Br and In to I, are correlated in these valence bases with no counterpoise correction, which overbinds their saddles and complexes (by up to 26 kJ/mol, or 39%, in a few tests in MP2).", "thermal_terms": "Ideal gases at 1 bar, of rigid rotors with unscaled harmonic vibrations, each in one conformer. The entropy of modes under about 100 cm⁻¹ is damped by Grimme's formula. All the methods share these terms.", "rates": "Transition-state theory from the free reactants over each saddle, with Eckart's tunnelling. That is in series with their meeting, as hard spheres 5 Å across, and with the products' parting, by detailed balance with such a meeting (or for a single product, with its falling apart at kT/h). They're forward rates, in the limit of high pressure, with any complex in a steady state. An error of 10 kJ/mol changes one eightfold at 300 °C. The shared entropies' error can be tenfold too, and isn't in the spread."}, "known_errors": ["Against measurements on small molecules, ωB97M-V missed three of our five marks. Its reaction enthalpies are off by 7 kJ/mol on average (8%) in 27 cases with no transition metal, which passed, and by 20 (24%) in 14 with one, which missed. Its 16 rates of abstraction are off threefold on average, which passed. Its 12 other rates are off twentyfold, and their changes between like cases by 106%, which missed. The worst are its only two of transition metals: Ti(NMe2)4 with NH3 is ten million times too slow, for no known reason, and Fe(CO)4 with H2, which changes spin, 20,000 times too fast. Its 20 activation energies are off by 7 kJ/mol (42%), which missed. In that order CCSD(T), which lacks that Ti case, is off by 6%, 16%, elevenfold, eightfold and 21%. Four more cases have no calculated rate. Nearly all the rates are of silanes and germanes, and none is of Mo, W, Ru, Rh or Ir, nor of an exchange between centres, a silylation, an addition to an oxo or a transfer of O.", "In 47 random cases with a rate, most of them small, a separate search from other random starts gave one over ten times higher in 1 (2%), by 300,000 times, and over ten times lower in 2.", "DFT refines only the potential's lowest saddle for a stage, unless that fails. "], "molecules": {"OsO4": {"spin": "singlet", "reacting_bonds": ["Os–O 1.69 Å, order 1.77"], "charges_e": ["Os +0.97"], "dipole_D": 0.0, "symmetry_number": 12}, "CO": {"spin": "singlet", "dipole_D": 0.09, "symmetry_number": 1}, "OsO3": {"spin": "singlet", "charges_e": ["Os +0.70"], "dipole_D": 0.0, "symmetry_number": 6}, "CO2": {"spin": "singlet", "reacting_bonds": ["C–O 1.16 Å, order 2.11"], "charges_e": ["C +0.35"], "dipole_D": 0.0, "symmetry_number": 2}}, "reaction_enthalpy_at_298_K_kJ_mol": {"ωB97M-V": -143.3, "PW6B95-D3(BJ)": -131.6, "PBE0-D3(BJ)": -129.2, "r²SCAN-D4": -82.6, "CCSD(T)": -93.5, "range": "60.7 kJ/mol, 52% of their mean size", "signs": "agree"}, "of_which_zero_point_kJ_mol": 5.4, "reaction_entropy_at_298_K_J_mol_K": 13.8, "ωB97M-V_reaction_free_energy_at_1_bar_kJ_mol": {"100 °C": -148.4, "200 °C": -149.5, "300 °C": -150.6, "400 °C": -151.6}, "paths": [{"whole_spin": "singlet", "tries": 240, "path": "The lowest found. A lower one may exist.", "stages": [{"saddle_between": "the reactants' complex and the products' complex, by descents in DFT", "imaginary_mode_cm-1": "945i", "enthalpy_over_the_free_reactants_at_298_K_kJ_mol": {"ωB97M-V": 169.1, "PW6B95-D3(BJ)": 149.2, "PBE0-D3(BJ)": 138.4, "r²SCAN-D4": 120.3, "range": "48.8 kJ/mol, 34% of their mean size", "signs": "agree"}, "of_which_zero_point_kJ_mol": 0.4, "entropy_at_298_K_J_mol_K": -122.1, "parting": ["Os–O 1.83 Å, order 1.11"], "forming": ["C–O 1.63 Å, order 0.54"], "other_bonds_between_the_two": ["Os–C 3.02 Å, order 0.16"], "charge_on_the_first_reactants_atoms_e": -0.06, "spin_on_them": 0.45, "structure_Å": "Os 0.00 0.00 0.00; O 0.70 1.49 0.33; O 1.25 -1.21 -0.54; O -0.42 -0.78 1.47; O -1.32 0.02 -1.05; C 1.62 -2.53 0.35; O 1.13 -2.75 1.36"}]}], "rates": {"°C": [100, 200, 300, 400], "log10_rate_constant_cm3_per_molecule_and_s": {"ωB97M-V": [-36.2, -31.2, -27.8, -25.5], "PW6B95-D3(BJ)": [-33.4, -29.0, -26.0, -23.9], "PBE0-D3(BJ)": [-31.9, -27.8, -25.0, -23.1], "r²SCAN-D4": [-29.4, -25.8, -23.4, -21.7], "range": [6.8, 5.4, 4.4, 3.8]}, "ωB97M-V_log10_chance_per_collision": [-26.9, -21.9, -18.6, -16.2], "ωB97M-V_limited_at_300_°C_by": "a saddle", "ωB97M-V_tunnelling_factor_at_the_highest_saddle": [1.9, 1.5, 1.3, 1.2]}, "doubts": ["Some of these results are doubtful; see the notes after them."], "notes_on_the_results": {"doubts": ["The singlet saddle mixes spins (⟨S²⟩ is 0.38 in ωB97M-V, for 0), so one determinant describes it poorly, and nothing was projected out."]}, "run_times": ["search over shapes, conformers and spins, with the learned potential OrbMol-v2, 4 runs (2 to 5 atoms): 16 to 17 s each on 4 vCPUs (AMD EPYC, Intel Xeon).", "ωB97X-D3(BJ) relaxations and vibrations, and single points in four functionals, in PySCF, 2 runs (5 atoms): 267 to 1,652 s each on 8 vCPUs (AMD EPYC, Intel Xeon).", "ωB97X-D3(BJ) relaxations and vibrations, and single points in four functionals, in PySCF, 2 runs (2 to 3 atoms): 20 to 24 s each on 4 vCPUs (AMD EPYC).", "ωB97X-D3(BJ) relaxations and vibrations, and single points in four functionals, in PySCF (4 atoms): 373 s on 16 vCPUs (AMD EPYC).", "search for a reaction's path, with the learned potential OrbMol-v2, 2 runs (7 atoms): 159 to 249 s each on 16 vCPUs (AMD EPYC).", "ωB97X-D3(BJ) saddle search and vibrations, and single points in four functionals, in PySCF (7 atoms): 1,832 s on 8 vCPUs (AMD EPYC).", "CCSD(T) in a triple-zeta basis, and MP2 in that and a quadruple-zeta one, in PySCF (5 atoms): 226 s on 8 vCPUs (Intel Xeon).", "CCSD(T) in a triple-zeta basis, and MP2 in that and a quadruple-zeta one, in PySCF, 3 runs (2 to 4 atoms): 6 to 133 s each on 4 vCPUs (AMD EPYC)."]}